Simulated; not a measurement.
{"formula": "RaCa2MgSi2O8", "space_group": "P-3", "property": "orbital make-up of the electronic states", "method": {"name": "r²SCAN, with Löwdin's projections of the states", "program": "our DFT code", "known_error": "In our tests on 61 crystals, our DFT code and VASP agreed within 0.05 eV on a centre and 1 point on a share nine times in ten, but another choice of orbitals often changes a share by 10 to 60% of itself, and typically moves a centre by 0.1 eV, or by 0.3 for an early metal's d and 0.7 for a metal's p."}, "notes": ["Our DFT code projects the states on free atoms' orbitals, made orthogonal by Löwdin's method, and our own script averages over energy, so counts and shares are approximate.", "A shell's centre is the mean energy of the middle 80% of its filled states, over all its element's atoms, and its marks are the means around their 10% and 90% points. Its count includes its share of the bonds, so a formally empty shell has one too.", "What a shell has below the lowest energy that is counted, as in the 2s bands of N, O and F, is left out, so its count can be short.", "Energies are from the valence-band top, and states are counted down to −12 eV. A shell may have gaps between its marks, so its centre is a mean and needn't be a level. Weight in a distant band can pull a mark far out, and the centre too.", "The shares of the highest filled and the lowest empty state are means over any states that are degenerate with them. Those within 0.3 eV can differ, since a flatter band nearby can outweigh that state.", "The empty d shells of Ra and Ca are projected on for the shares, and not for the counts.", "The d shells of Ra and Ca are wide enough to take in part of the neighbours' states, so their weight in the filled states can be too high.", "The values leave out spin–orbit coupling.", "The remaining notes are on the crystal's structure and ground state.", "Rough estimates, from structures that learned potentials relaxed, put some other structures of this formula higher, and DFT didn't calculate them.", "Nearly all the compounds of Ra from which the hull is built are copies of like elements' compounds, so a missing competing phase is likelier than usual.", "The gap in r²SCAN is typically 20 to 30% too narrow, by our tests."], "caution": "Some of these results are doubtful; see the notes after them.", "structure": {"cell": {"a": 5.46, "c": 6.856}, "sites": [["Ra", "1a", 0, 0, 0], ["Ca", "2d", "1/3", "2/3", 0.3391], ["Mg", "1b", 0, 0, 0.5], ["Si", "2d", "1/3", "2/3", 0.7684], ["O", "2d", "1/3", "2/3", 1.0029], ["O", "6g", 0.1134, 0.3573, 0.6713]], "relaxed_in": "r²SCAN", "starting_structure": "a guess, made by putting other elements into another crystal's structure, with its cell estimated from like compounds, by learned potentials and a fit to DFT's volumes"}, "values": {"filled_shells": {"Si 3p": {"electrons_per_atom": 0.9, "centre_eV": -3.59, "lower_mark_eV": -4.9, "upper_mark_eV": -1.8}, "O 2p": {"electrons_per_atom": 5.3, "centre_eV": -2.06, "lower_mark_eV": -4.7, "upper_mark_eV": -0.4}}, "shares_within_0.3_eV_of_the_valence_band_top_percent": {"O 2p": 94, "Ca 3d": 2, "Ra 6d": 1, "the rest": 2}, "shares_within_0.3_eV_of_the_conduction_band_bottom_percent": {"Ra 6d": 4, "O 2p": 3, "Si 3p": 1, "Ca 3d": 1, "the rest": 91}, "shares_of_the_highest_filled_state_percent": {"O 2p": 95, "Ca 3d": 1, "the rest": 3}, "shares_of_the_lowest_empty_state_percent": {"Ra 6d": 4, "O 2p": 1, "Si 3p": 1, "the rest": 94}}, "ground_state": {"method": "r²SCAN", "program": "our DFT code", "energy_above_hull_meV_per_atom": 0, "magnetic_order": "none"}, "notes_on_the_results": {"notes": ["The rest of the states lies in shells that aren't named, such as most elements' outer s, or in no orbital, as between the atoms. At the conduction-band bottom it is so large that the named shells are a poor description. Most metals' empty p shells aren't projected on, so their neighbours' counts and shares take in part of that weight."]}, "run_times": {"this_property": ["Our DFT code, r²SCAN single point with density of states, 2 runs (14 atoms, 144 k-points, 1,152-point k-mesh for the density of states): 19 to 32 s each on 16 vCPUs (Intel Xeon).", "Of these, the runs added for the analysis of the shells (methods run: r²SCAN) used 8.5 vCPU-minutes.", "Of these, the runs added for the analysis of the band edges (methods run: r²SCAN) used 5.1 vCPU-minutes.", "A calculation may also rest on runs that weren't added for it."]}}